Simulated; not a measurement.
{"formula": "BaAuIn2Si", "space_group": "I4mm", "property": "Bader charges", "method": {"name": "r²SCAN, with Bader's analysis of the density", "program": "our DFT code", "known_error": "In our tests on over 100 crystals, our DFT code's and VASP's mean charges of an element differed by 0.01 e in the median, and by about 0.3 e at most, in perchlorates, where our DFT code's match a calculation with all the electrons."}, "notes": ["A Bader charge is not an oxidation state: in a salt it's usually smaller, and in an alloy it also counts how the atoms share the space.", "Our own script averages the atoms' charges, and gives any maximum of the density on a bond between two like atoms of a non-metal or metalloid to those atoms.", "Electrons between the atoms, as in an electride, count as an atom's unless the density has a maximum there.", "The values leave out spin–orbit coupling."], "structure": {"cell": {"a": 4.675, "c": 11.548}, "sites": [["Ba", "2a", 0, 0, 0], ["Au", "2a", 0, 0, 0.3857], ["In", "4b", 0, 0.5, 0.2462], ["Si", "2a", 0, 0, 0.599]], "relaxed_in": "r²SCAN", "starting_structure": "a guess, made by putting other elements into another crystal's structure, and relaxing or resizing it with learned potentials"}, "values": {"mean_charges_e": {"Ba": 1.28, "Au": -1.18, "In": 0.22, "Si": -0.55}, "mean_basin_volumes_Å3": {"Ba": 26.5, "Au": 28.5, "In": 23.5, "Si": 24.2}}, "ground_state": {"method": "r²SCAN", "program": "our DFT code", "energy_above_hull_meV_per_atom": 20, "magnetic_order": "none"}, "run_times": {"this_property": ["Our DFT code, r²SCAN single point with Bader charges (5 atoms, 864 k-points): 21 s on 4 vCPUs (AMD EPYC)."]}}